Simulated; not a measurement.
{"formula": "La6Sb4O12Se3", "space_group": "Fd-3m", "property": "orbital make-up of the electronic states", "method": {"name": "r²SCAN, with Löwdin's projections of the states", "program": "our DFT code", "known_error": "In our tests on 61 crystals, our DFT code and VASP agreed within 0.05 eV on a centre and 1 point on a share nine times in ten, but another choice of orbitals often changes a share by 10 to 60% of itself, and typically moves a centre by 0.1 eV, or by 0.3 for an early metal's d and 0.7 for a metal's p."}, "notes": ["Our DFT code projects the states on free atoms' orbitals, made orthogonal by Löwdin's method, and our own script averages over energy, so counts and shares are approximate.", "A shell's centre is the mean energy of the middle 80% of its filled states, over all its element's atoms, and its marks are the means around their 10% and 90% points. Its count includes its share of the bonds, so a formally empty shell has one too.", "What a shell has below the lowest energy that is counted, as in the 2s bands of N, O and F, is left out, so its count can be short.", "Energies are from the valence-band top, and states are counted down to −12 eV, or −17 for Sb 5s. A shell may have gaps between its marks, so its centre is a mean and needn't be a level. Weight in a distant band can pull a mark far out, and the centre too.", "The shares of the highest filled and the lowest empty state are means over any states that are degenerate with them. Those within 0.3 eV can differ, since a flatter band nearby can outweigh that state.", "The rest of the states lies in shells that aren't named, such as most elements' outer s, or in no orbital, as between the atoms. Most metals' empty p shells aren't projected on, so their neighbours' counts and shares take in part of that weight.", "The d shell of La is wide enough to take in part of the neighbours' states, so its weight in the filled states can be too high.", "The f shell of La is empty in the free atom, so its count is mixed in from other states, and its weight in the filled states depends much on the projection.", "r²SCAN puts the empty f levels of La too low, so their share of the lowest empty states can be too high.", "These states are calculated without spin–orbit coupling, which would split Sb 5p and Se 4p.", "The remaining notes are on the crystal's structure and ground state.", "The gap in r²SCAN is typically 20 to 30% too narrow, by our tests."], "values": {"filled_shells": {"La 5d": {"electrons_per_atom": 1.2, "centre_eV": -4.54, "lower_mark_eV": -6.2, "upper_mark_eV": -2.5}, "La 4f": {"electrons_per_atom": 0.2, "centre_eV": -3.74, "lower_mark_eV": -5.8, "upper_mark_eV": -2.1}, "Sb 5s": {"electrons_per_atom": 1.5, "centre_eV": -7.84, "lower_mark_eV": -10.1, "upper_mark_eV": -2.0}, "Sb 5p": {"electrons_per_atom": 1.6, "centre_eV": -4.92, "lower_mark_eV": -6.1, "upper_mark_eV": -2.1}, "O 2p": {"electrons_per_atom": 4.8, "centre_eV": -4.42, "lower_mark_eV": -6.5, "upper_mark_eV": -3.0}, "Se 4p": {"electrons_per_atom": 4.8, "centre_eV": -2.17, "lower_mark_eV": -4.1, "upper_mark_eV": -1.2}}, "shares_within_0.3_eV_of_the_valence_band_top_percent": {"Se 4p": 70, "Sb 5s": 12, "Sb 5p": 8, "O 2p": 5, "La 5d": 2, "La 4f": 1, "the rest": 2}, "shares_within_0.3_eV_of_the_conduction_band_bottom_percent": {"Sb 5p": 46, "La 5d": 15, "O 2p": 13, "La 4f": 8, "Se 4p": 2, "Sb 5s": 1, "the rest": 15}, "shares_of_the_highest_filled_state_percent": {"Se 4p": 75, "Sb 5s": 13, "Sb 5p": 5, "O 2p": 4, "La 5d": 1, "La 4f": 1, "the rest": 1}, "shares_of_the_lowest_empty_state_percent": {"Sb 5p": 53, "O 2p": 16, "La 5d": 13, "La 4f": 4, "the rest": 14}}, "structure": {"origin_choice": 2, "cell": {"a": 15.487}, "sites": [["La", "48f", 0.3247, 0.125, 0.125], ["Sb", "32e", 0.2856, 0.2856, 0.2856], ["O", "96g", 0.0317, 0.0317, 0.8444], ["Se", "8a", 0.125, 0.125, 0.125], ["Se", "16d", 0.5, 0.5, 0.5]], "relaxed_in": "r²SCAN", "starting_structure": "a guess, made by putting other elements into another crystal's structure, and relaxing or resizing it with learned potentials"}, "ground_state": {"method": "r²SCAN", "program": "our DFT code", "energy_above_hull_meV_per_atom": 0, "magnetic_order": "none"}, "run_times": {"this_property": ["Our DFT code, r²SCAN single point with density of states (50 atoms, 3×3×3 k-mesh, 7×7×7 k-mesh for the density of states): 2.0 min on 16 vCPUs (Intel Xeon)."]}}